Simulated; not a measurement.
{"series": "Adsorption of the hydrides of C, N, O and F on a free monolayer of WSe₂", "what_changes": "the element", "about": "These values are gathered from the members' own records, and the series may have further members that aren't given here. A pair of members is compared in the methods that have both. The methods disagree on it if two put it in opposite orders, each by more than any stated margin, and it's otherwise too close to tell if one is within that margin. Signs are counted likewise. A percentage is null where the mean size is within the margin. Agreement between methods doesn't show that they're right.", "quantities": [{"quantity": "adsorption energy, in eV", "methods_and_checks": ["Plane-wave PAW DFT, with one adsorbate in a periodic slab's cell. A learned potential proposed the poses, r²SCAN+rVV10 relaxed the best, and the other functionals took its lowest structure, which they relaxed again on metals and left as it was elsewhere, so another form may be lower in them. Each value is for the lowest structure found in which the adsorbate stays whole, counted from the clean slab and the free adsorbate, and is negative for binding. A member that reacted in every start, or in effect in its lowest structure, is missing. Reactions weren't searched for and no barrier was calculated, so a member with no remark on a lower product may be only metastable too. Members can also differ in their cell, as each one's coverage shows, and unlike surfaces in their slab's thickness and in how fully they're ended."], "members": [{"member": "CH4", "note": "0.7 per nm²; no bond to the surface; its class is unchecked against measurements", "r²SCAN+rVV10": -0.12, "rev-vdW-DF2": -0.11, "RPBE-D3": -0.15, "HSE06-D3": -0.18, "ωB97M-V": -0.14}, {"member": "NH3", "note": "0.7 per nm²; no bond to the surface; its class is unchecked against measurements", "r²SCAN+rVV10": -0.16, "rev-vdW-DF2": -0.15, "RPBE-D3": -0.15, "HSE06-D3": -0.2, "ωB97M-V": -0.18}, {"member": "H2O", "note": "0.7 per nm²; no bond to the surface; its class is unchecked against measurements", "r²SCAN+rVV10": -0.14, "rev-vdW-DF2": -0.12, "RPBE-D3": -0.15, "HSE06-D3": -0.17, "ωB97M-V": -0.14}, {"member": "HF", "note": "0.7 per nm²; hydrogen-bonded; its class is unchecked against measurements", "r²SCAN+rVV10": -0.16, "rev-vdW-DF2": -0.14, "RPBE-D3": -0.15, "HSE06-D3": -0.17, "ωB97M-V": -0.13}], "agreement": {"margin": 0.05, "all methods": {"on_each_member's_sign": {"agree": 4, "disagree": 0}, "on_each_pair's_order": {"agree": 0, "disagree": 0, "too_close_to_tell": 6}}, "rev-vdW-DF2 against r²SCAN+rVV10": {"on_each_member's_sign": {"agree": 4, "disagree": 0}, "on_each_pair's_order": {"agree": 0, "disagree": 0, "too_close_to_tell": 6}, "mean_difference": 0.015, "mean_absolute_difference_as_percent_of_the_mean_size": 10.3, "mean_absolute_difference_in_changes_between_members_as_percent_of_their_mean_size": null}, "RPBE-D3 against r²SCAN+rVV10": {"on_each_member's_sign": {"agree": 4, "disagree": 0}, "on_each_pair's_order": {"agree": 0, "disagree": 0, "too_close_to_tell": 6}, "mean_difference": -0.005, "mean_absolute_difference_as_percent_of_the_mean_size": 10.3, "mean_absolute_difference_in_changes_between_members_as_percent_of_their_mean_size": null}, "HSE06-D3 against r²SCAN+rVV10": {"on_each_member's_sign": {"agree": 4, "disagree": 0}, "on_each_pair's_order": {"agree": 0, "disagree": 0, "too_close_to_tell": 6}, "mean_difference": -0.035, "mean_absolute_difference_as_percent_of_the_mean_size": 24.1, "mean_absolute_difference_in_changes_between_members_as_percent_of_their_mean_size": null}, "ωB97M-V against r²SCAN+rVV10": {"on_each_member's_sign": {"agree": 4, "disagree": 0}, "on_each_pair's_order": {"agree": 0, "disagree": 0, "too_close_to_tell": 6}, "mean_difference": -0.0025, "mean_absolute_difference_as_percent_of_the_mean_size": 12.1, "mean_absolute_difference_in_changes_between_members_as_percent_of_their_mean_size": null}}}]}